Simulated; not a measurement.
{"formula": "Zr6RuCl15", "space_group": "Im-3m", "property": "plasma frequency and Fermi velocity", "method": {"name": "r²SCAN+rVV10", "program": "The DFT code and BoltzTraP2 26.3.1", "known_error": "In our tests on 28 metals, its plasma frequencies missed the measured ones by 13% in the median and were mostly too high, most of all in the magnets Fe and FeSn, at 1.7 and 2.6 times the measured."}, "notes": ["BoltzTraP2 interpolated the bands from 29 irreducible k-points. The sums over the Fermi surface are at 300 K, without spin–orbit coupling. The plasma frequency is Drude's, unscreened. All electrons are taken to have one mean free path λ, which isn't calculated. Correlations that make electrons heavier are left out.", "These are the figures of the magnetic order that is given, and can change much with that order.", "The remaining notes are on the crystal's structure and ground state.", "Without a U, r²SCAN+rVV10 can turn an insulating oxide or halide with moments into a metal.", "r²SCAN+rVV10 can give a metal moments that are too large, or that the real one lacks, and can choose the wrong order."], "caution": "The crystal's structure or ground state is in some doubt; see the notes after the results.", "structure": {"cell": {"a": 10.279}, "sites": [["Zr", "12e", 0.2461, 0, 0], ["Ru", "2a", 0, 0, 0], ["Cl", "6b", 0, 0.5, 0.5], ["Cl", "24h", 0, 0.2491, 0.2491]], "relaxed_in": "r²SCAN+rVV10", "starting_structure": "a guess, made by putting other elements into another crystal's structure, and relaxing or resizing it with learned potentials"}, "values": {"plasma_frequency_eV": 1.11, "rms_fermi_velocity_1e5_m_per_s": 1.64, "resistivity_times_mean_free_path_1e-16_ohm_m2": 68.5, "spin_polarisation_of_current_percent": -96}, "ground_state": {"method": "r²SCAN+rVV10", "program": "dft", "energy_above_hull_meV_per_atom": 0, "magnetic_order": "ferromagnetic", "kind_of_order_is_decided_in_this_method": false}, "notes_on_the_results": {"notes": ["The mean plasma frequency is 0.16 eV for the majority spin and 1.09 eV for the minority spin, which add in squares. In these sums the two spins have 0.02 and 0.41 states per eV and atom, with root-mean-square velocities of 1.26 and 1.65 × 10⁵ m/s. With one relaxation time, the current's spin polarisation is 96%, in favour of the minority spin.", "The remaining notes are on the crystal's structure and ground state.", "The magnetic order is undecided, since the lowest states are too close to rank with confidence.", "The ground state's Fermi level lies about 0.2 eV below a gap of about 1.1 eV, with 1 hole between them for every 22 atoms."]}, "run_times": {"this_property": ["r²SCAN+rVV10 single point with band energies, 3 runs (22 atoms, 6×6×6 k-mesh, spin-polarised): from 11 s (bands at 16 k-points) to 2.0 min (bands at 320 k-points) on 16 vCPUs (AMD EPYC), summing to 2.6 min.", "BoltzTraP2, band interpolation and Boltzmann transport, 2 runs (22 atoms, 6 bands): 2 s (29 irreducible k-points) and 3 s (16 irreducible k-points) on 4 vCPUs (Intel Xeon).", "Together these used 41 vCPU-minutes."]}}